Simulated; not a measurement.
{"material": "I4/mmm SrO₂(001) on Fm-3m Mg₂Sn(111)", "family": "junctions of semiconductors and insulators", "design": {"substrate": "Mg2Sn", "film": "SrO2", "fit": 1}, "method": "One abrupt interface between two stoichiometric slabs in vacuum, at 0 K, with the film strained to the substrate. Indices are on the axes of each space group's standard setting. Each crystal was relaxed beforehand in r²SCAN+rVV10 in VASP. The learned potential PET-MAD ranked its faces and endings, and with D3 chose the arrangement, and but for magnetic metals and some other magnets set the film's thinning and inner displacements and each slab's far face, which DFT holds as they are. r²SCAN+rVV10 in our DFT code (PAW, 480 eV, dipole correction) relaxed up to 6 Å on each side of the interface, and the same atoms of each slab alone, for up to three pairs of endings. The values are those of the pair with the highest work of separation less the cost of its two cuts, which is the potential's less what the bare slabs gain in DFT. Band edges are those of the unstrained bulk crystals in HSE06, plus any spin–orbit shift from r²SCAN in VASP, lined up by the atoms' potentials in each slab's middle, and followed to the interface along any field there.", "check_against_measurements": {"summary": "The valence offsets were compared with published measurements on 103 pairs, whatever face was measured, and the conduction offsets on 40, many of them derived from measured gaps. They were 0.91 and 0.93 eV off (root mean square). Half of the valence offsets were within 0.38 eV, but 19 missed by over 1 eV, and the worst by 3.9 eV. Sorted afterwards, those with a face that is said to be made neutral by a partly filled plane, or with a warning of a field, did no better than predicting no change, and those with a gap of over 6 eV were about 1.2 eV off. The work and the dipole are unchecked. About a fifth of the library was added after this comparison: most of its magnets, ordered alloys and semimetals, every crystal of over 24 atoms, and those with Pr, Nd or a noble gas.", "properties": {"valence offset": {"bar": "missed, with a mean error in a change of 0.92 eV, against a bar of 0.35 and 1.76 for predicting no change", "least_change_taken_as_resolved": "0.95 eV"}, "conduction offset": {"bar": "missed, with a mean error in a change of 0.70 eV, against a bar of 0.35 and 1.42 for predicting no change", "least_change_taken_as_resolved": "0.95 eV"}}}, "known_limit": "Our DFT code often warns that a k-mesh, which is shifted off Γ, lacks the crystal's symmetry. For 107 bulk crystals with that warning, the HSE06 gaps were within 0.1 eV of VASP's. Its effect on the slabs is untested.", "warnings": ["Nothing tests how far the two crystals would react in time, or whether this interface could be grown. Other faces, endings or oxygen contents can give very different values."], "caution": "Some of these results are doubtful; see the notes after them.", "substrate": {"formula": "Mg2Sn", "space_group": "Fm-3m", "lattice_lengths_A": [6.737, 6.737, 6.737], "face": "(111)", "cells_in_the_ending": 1, "outer_planes_before_relaxing": "Mg, Sn at 1.0 Å, Mg at 1.9 Å", "on_the_relaxed_bare_face": "each element's outermost atom lies at a depth of 0.0 Å for Mg and 0.6 Å for Sn", "hse06_gap_eV": 0.04, "r2scan_rvv10_gap_without_spin_orbit_coupling_eV": 0.2, "spin_orbit_coupling_included": true, "bare_ionisation_energy_eV": 3.21, "bare_electron_affinity_eV": 3.17}, "film": {"formula": "SrO2", "space_group": "I4/mmm", "lattice_lengths_A": [3.532, 3.532, 6.64], "face": "(001)", "cells_in_the_ending": 1, "outer_planes_before_relaxing": "O, Sr at 0.7 Å, O at 1.5 Å", "on_the_relaxed_bare_face": "each element's outermost atom lies at a depth of 0.0 Å for O and 0.8 Å for Sr", "note": "The lattice lengths are the unstrained crystal's, and the bare levels the strained film's.", "hse06_gap_eV": 4.7, "r2scan_rvv10_gap_without_spin_orbit_coupling_eV": 3.46, "spin_orbit_coupling_included": true, "bare_ionisation_energy_eV": 5.9, "bare_electron_affinity_eV": 1.2}, "fit": "5 cells of SrO₂(001) on 3 of Mg₂Sn(111), with [110] along [10-1], in 59.0 Å² and 144 atoms; the film is strained by −0.9% and −4.6% in the plane and +1.9% along its normal", "values": {"valence_offset_eV": -3.24, "conduction_offset_eV": 1.43, "work_of_separation_J_per_m2": 2.16, "shortest_distance_across_A": 1.94, "interface_dipole_eV": -0.55, "alignment": "straddling (type I), with the lower conduction edge in Mg₂Sn and the higher valence edge in Mg₂Sn"}, "standard_errors": {}, "definitions": {"valence_offset_eV": "The film's valence edge less the substrate's.", "conduction_offset_eV": "The film's conduction edge less the substrate's.", "work_of_separation_J_per_m2": "The energy to part the interface into two relaxed slabs, with the film still strained.", "shortest_distance_across_A": "The shortest distance between an atom of the substrate and one of the film.", "interface_dipole_eV": "How far joining raises the film's levels against the substrate's, from where a common vacuum level puts them."}, "search": ["the learned potential PET-MAD, with D3's dispersion, relaxed 32 placings, and has a work of separation of 2.23 J/m² for this one", "Mg₂Sn ends, before relaxing and in one cell of its face, in Mg, Sn at 1.0 Å, Mg at 1.9 Å", "SrO₂ ends, before relaxing and in one cell of its face, in O, Sr at 0.7 Å, O at 1.5 Å"], "other_endings": [], "bonding": "shortest distance across 1.94 Å (O–Mg, the film's atom first); contacts within 1.17 times their covalent radii and 0.7 Å of both atoms' shortest: O–Mg 11.9 per nm² at 1.94–2.07 Å, O–Sn 3.4 per nm² at 2.09–2.12 Å, Sr–Sn 3.4 per nm² at 3.86–3.89 Å", "structure": {"cell_A": [[4.764, 0.0, 0.0], [-2.382, 12.377, 0.0], [0.0, 0.0, 56.0]], "symbols": "Mg Sn Mg Mg Sn Mg Mg Sn Mg Mg Sn Mg Mg Sn Mg Mg Sn Mg Mg Sn Mg Mg Sn Mg Mg Sn Mg Mg Sn Mg Mg Sn Mg Mg Sn Mg Mg Sn Mg Mg Sn Mg Mg Sn Mg Mg Sn Mg Mg Sn Mg Mg Sn Mg O Sr O O Sr O O Sr O O Sr O O Sr O O Sr O O Sr O O Sr O O Sr O O Sr O O Sr O O Sr O O Sr O O Sr O O Sr O O Sr O O Sr O O Sr O O Sr O O Sr O O Sr O O Sr O O Sr O O Sr O O Sr O O Sr O O Sr O O Sr O O Sr O O Sr O", "substrate_atoms": 54, "positions_from_the_learned_potential_A": [[-2.38, 12.38, 7.17], [2.38, 1.37, 7.82], [0.0, 2.75, 8.91], [2.39, 1.37, 10.8], [0.0, 2.75, 11.8], [0.0, 0.0, 12.77], [0.0, 2.75, 14.72], [0.0, 0.0, 15.69], [2.38, 1.38, 16.66], [0.0, 0.0, 18.61], [2.38, 1.38, 19.58], [0.0, 2.75, 20.55], [2.38, 1.38, 22.5], [-0.0, 2.75, 23.47], [2.4, 12.26, 24.58], [-0.01, 2.85, 26.63], [1.8, 12.26, 27.48], [2.12, 1.86, 28.5], [2.38, 4.13, 7.17], [-0.0, 5.5, 7.82], [2.38, 6.87, 8.91], [0.0, 5.5, 10.8], [2.38, 6.88, 11.8], [2.38, 4.13, 12.77], [2.38, 6.88, 14.72], [2.38, 4.13, 15.69], [-0.0, 5.5, 16.66], [2.38, 4.13, 18.61], [-0.0, 5.5, 19.58], [2.38, 6.88, 20.55], [-0.0, 5.5, 22.5], [2.38, 6.88, 23.47], [2.38, 4.12, 24.44], [2.36, 6.89, 26.27], [2.4, 4.3, 27.24], [-0.01, 5.55, 28.29], [0.0, 8.25, 7.17], [2.38, 9.63, 7.82], [0.0, 11.0, 8.91], [2.39, 9.63, 10.8], [0.0, 11.0, 11.8], [0.0, 8.25, 12.77], [0.0, 11.0, 14.72], [0.0, 8.25, 15.69], [2.38, 9.63, 16.66], [0.0, 8.25, 18.61], [2.38, 9.63, 19.58], [0.0, 11.0, 20.55], [2.38, 9.63, 22.5], [-0.0, 11.0, 23.47], [-0.0, 8.34, 24.46], [-0.49, 10.81, 27.83], [-0.04, 8.16, 27.27], [2.27, 8.87, 28.61], [2.38, 0.31, 48.83], [0.0, 0.32, 48.03], [2.38, 0.32, 47.32], [-0.0, 0.32, 45.42], [2.38, 0.32, 44.67], [-0.0, 0.32, 43.92], [2.38, 0.32, 42.05], [-0.0, 0.32, 41.29], [2.38, 0.32, 40.54], [-0.0, 0.32, 38.66], [2.38, 0.32, 37.91], [-0.0, 0.32, 37.16], [2.38, 0.32, 35.28], [-0.0, 0.34, 34.47], [2.38, 0.35, 33.8], [-0.0, 0.38, 31.76], [2.38, 0.21, 31.44], [0.18, 1.66, 28.25], [2.38, 5.26, 48.83], [0.0, 5.27, 48.03], [2.38, 5.27, 47.32], [-0.0, 5.28, 45.42], [2.38, 5.27, 44.67], [-0.0, 5.27, 43.92], [2.38, 5.27, 42.05], [-0.0, 5.27, 41.29], [2.38, 5.27, 40.54], [-0.0, 5.27, 38.66], [2.38, 5.27, 37.91], [-0.0, 5.27, 37.16], [2.38, 5.27, 35.28], [-0.0, 5.27, 34.62], [2.38, 5.28, 33.76], [-0.01, 5.28, 31.75], [2.38, 5.24, 31.16], [-0.0, 5.22, 30.24], [0.0, 2.79, 48.83], [2.38, 2.79, 48.03], [0.0, 2.79, 47.32], [2.38, 2.8, 45.42], [-0.0, 2.8, 44.67], [2.38, 2.8, 43.92], [-0.0, 2.8, 42.05], [2.38, 2.8, 41.29], [-0.0, 2.8, 40.54], [2.38, 2.8, 38.66], [-0.0, 2.8, 37.91], [2.38, 2.8, 37.16], [-0.0, 2.8, 35.28], [2.38, 2.8, 34.63], [-0.0, 2.87, 33.77], [2.36, 2.76, 31.8], [-0.02, 2.68, 31.21], [2.39, 2.74, 30.28], [2.38, 10.22, 48.83], [0.0, 10.22, 48.03], [2.38, 10.22, 47.32], [-0.0, 10.23, 45.42], [2.38, 10.23, 44.67], [-0.0, 10.22, 43.92], [2.38, 10.22, 42.05], [-0.0, 10.22, 41.29], [2.38, 10.22, 40.54], [-0.0, 10.22, 38.66], [2.38, 10.22, 37.91], [-0.0, 10.22, 37.16], [2.38, 10.22, 35.28], [0.0, 10.22, 34.52], [2.38, 10.17, 33.79], [0.02, 10.17, 31.59], [2.4, 10.37, 31.4], [2.62, 10.82, 28.83], [0.0, 7.74, 48.83], [2.38, 7.74, 48.03], [0.0, 7.74, 47.32], [2.38, 7.75, 45.42], [-0.0, 7.75, 44.67], [2.38, 7.75, 43.92], [-0.0, 7.75, 42.05], [2.38, 7.75, 41.29], [-0.0, 7.75, 40.54], [2.38, 7.75, 38.66], [-0.0, 7.75, 37.91], [2.38, 7.75, 37.16], [-0.0, 7.75, 35.28], [2.38, 7.74, 34.63], [-0.0, 7.7, 33.77], [2.37, 7.75, 31.78], [-0.01, 7.84, 31.27], [2.37, 7.74, 30.27]], "relaxed_positions_A": [[-2.38, 12.38, 7.17], [2.38, 1.37, 7.82], [0.0, 2.75, 8.91], [2.39, 1.37, 10.8], [0.0, 2.75, 11.8], [0.0, 0.0, 12.77], [0.0, 2.75, 14.72], [0.0, 0.0, 15.69], [2.38, 1.38, 16.66], [0.0, 0.0, 18.61], [2.38, 1.38, 19.58], [0.0, 2.75, 20.55], [2.38, 1.38, 22.5], [0.0, 2.75, 23.47], [2.38, 12.31, 24.52], [-0.0, 2.89, 26.53], [1.72, 12.31, 27.54], [2.1, 1.93, 28.41], [2.38, 4.13, 7.17], [-0.0, 5.5, 7.82], [2.38, 6.87, 8.91], [0.0, 5.5, 10.8], [2.38, 6.88, 11.8], [2.38, 4.13, 12.77], [2.38, 6.88, 14.72], [2.38, 4.13, 15.69], [0.0, 5.5, 16.66], [2.38, 4.13, 18.61], [0.0, 5.5, 19.58], [2.38, 6.88, 20.55], [0.0, 5.5, 22.5], [2.38, 6.88, 23.47], [2.38, 4.12, 24.39], [2.41, 6.94, 26.21], [2.42, 4.36, 27.24], [0.03, 5.56, 28.19], [0.0, 8.25, 7.17], [2.38, 9.63, 7.82], [0.0, 11.0, 8.91], [2.39, 9.63, 10.8], [0.0, 11.0, 11.8], [0.0, 8.25, 12.77], [0.0, 11.0, 14.72], [0.0, 8.25, 15.69], [2.38, 9.63, 16.66], [0.0, 8.25, 18.61], [2.38, 9.63, 19.58], [0.0, 11.0, 20.55], [2.38, 9.63, 22.5], [0.0, 11.0, 23.47], [0.01, 8.3, 24.38], [-0.7, 10.87, 27.05], [0.03, 8.2, 27.26], [2.38, 8.95, 28.49], [2.38, 0.32, 48.68], [0.0, 0.32, 47.89], [2.38, 0.32, 47.17], [-0.0, 0.33, 45.28], [2.38, 0.33, 44.52], [0.0, 0.33, 43.78], [2.38, 0.33, 41.9], [0.0, 0.33, 41.15], [2.38, 0.33, 40.4], [0.0, 0.33, 38.52], [2.38, 0.33, 37.77], [0.0, 0.33, 37.01], [2.38, 0.33, 35.14], [-0.0, 0.34, 34.27], [2.38, 0.36, 33.66], [-0.01, 0.38, 31.65], [2.38, 0.21, 31.26], [0.17, 1.71, 28.22], [2.38, 5.27, 48.68], [0.0, 5.27, 47.89], [2.38, 5.27, 47.17], [-0.0, 5.28, 45.28], [2.38, 5.28, 44.52], [0.0, 5.28, 43.78], [2.38, 5.28, 41.9], [0.0, 5.28, 41.15], [2.38, 5.28, 40.4], [0.0, 5.28, 38.52], [2.38, 5.28, 37.77], [0.0, 5.28, 37.01], [2.38, 5.28, 35.14], [0.0, 5.27, 34.42], [2.38, 5.29, 33.63], [0.0, 5.34, 31.68], [2.38, 5.26, 31.0], [0.0, 5.2, 30.18], [0.0, 2.8, 48.68], [2.38, 2.8, 47.89], [0.0, 2.8, 47.17], [2.38, 2.81, 45.28], [-0.0, 2.81, 44.52], [2.38, 2.8, 43.78], [0.0, 2.8, 41.9], [2.38, 2.8, 41.15], [0.0, 2.8, 40.4], [2.38, 2.8, 38.52], [0.0, 2.8, 37.77], [2.38, 2.8, 37.01], [0.0, 2.8, 35.14], [2.38, 2.8, 34.45], [-0.0, 2.87, 33.64], [2.35, 2.75, 31.75], [-0.02, 2.7, 31.07], [2.38, 2.74, 30.23], [2.38, 10.22, 48.68], [0.0, 10.22, 47.89], [2.38, 10.23, 47.17], [-0.0, 10.23, 45.28], [2.38, 10.23, 44.52], [0.0, 10.23, 43.78], [2.38, 10.23, 41.9], [0.0, 10.23, 41.15], [2.38, 10.23, 40.4], [0.0, 10.23, 38.52], [2.38, 10.23, 37.77], [0.0, 10.23, 37.01], [2.38, 10.23, 35.14], [0.01, 10.23, 34.27], [2.39, 10.19, 33.66], [0.03, 10.2, 31.65], [2.41, 10.38, 31.24], [2.79, 10.86, 28.67], [0.0, 7.75, 48.68], [2.38, 7.75, 47.89], [0.0, 7.75, 47.17], [2.38, 7.76, 45.28], [-0.0, 7.76, 44.52], [2.38, 7.75, 43.78], [0.0, 7.75, 41.9], [2.38, 7.76, 41.15], [0.0, 7.75, 40.4], [2.38, 7.75, 38.52], [0.0, 7.76, 37.77], [2.38, 7.75, 37.01], [0.0, 7.75, 35.14], [2.38, 7.76, 34.45], [0.0, 7.69, 33.65], [2.39, 7.77, 31.71], [0.01, 7.87, 31.13], [2.39, 7.83, 30.21]], "largest_force_eV_per_A": 0.053}, "notes_on_the_results": {"warnings": ["r²SCAN all but closes Mg₂Sn's gap, so its edges are less sure.", "In the slab of SrO₂, the elements' potentials have shifted from the bulk's by amounts that differ by 0.39 eV, and their mean places its edges.", "The joined cell has rearranged, moving an atom of O in SrO₂ by 3.3 Å, and another search could end elsewhere.", "The crystals have begun to react or mix, and the values include that. These atoms have lost at least half of their shortest bonds to their own crystal, and are bonded to the other: 2 O of SrO₂ (from O to Mg)."]}, "run_times": ["structure search with the learned potential PET-MAD and D3 (144 atoms): 211 s on 16 vCPUs (Intel Xeon).", "r²SCAN+rVV10 potentials and edges of a bulk crystal in our DFT code, 2 runs (3 atoms): 4 to 7 s each on 16 vCPUs (AMD EPYC, Intel Xeon).", "HSE06 band edges of a bulk crystal in our DFT code, 2 runs (3 atoms): 6 to 8 s each on 16 vCPUs (AMD EPYC, Intel Xeon).", "r²SCAN+rVV10 relaxation of a slab in our DFT code, 3 runs (54 to 144 atoms): 83 to 1,934 s each on 16 vCPUs (Intel Xeon).", "r²SCAN+rVV10 single point of a slab in our DFT code, 3 runs (54 to 144 atoms): 38 to 330 s each on 16 vCPUs (Intel Xeon)."]}